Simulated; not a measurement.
{"formula": "MgMn2Se4", "space_group": "Fd-3m", "property": "magnetic ground state among collinear orders", "method": {"name": "r²SCAN", "program": "dft", "known_error": "On metals of V to Ni other than oxides and halides in our tests, it told rightly whether a magnet has a net moment or is an antiferromagnet in 82 of 96, made strong magnets' net moments 14% too large on average, and gave moments to 13 of 22 that have no magnetic order. Its competing phases and elements may have used any of our builds. Put on one zero, their energies agreed within 0.13 meV per atom in nine of ten, but about one magnetic run in fifty ended in another state."}, "notes": ["The moments are spins alone, and a site's is that within a sphere whose radius is about 0.4 of its atom's shortest bond.", "The polarisation is averaged over about 0.1 eV.", "Without a U, r²SCAN can turn an insulating sulfide or selenide with moments into a metal, as r²SCAN did GaV₄S₈ in our tests, though most such metals had no gap in HSE06 either.", "r²SCAN can give a metal moments that are too large, or that the real one lacks, and can choose the wrong order."], "caution": "Some of these results are doubtful; see the notes after them.", "structure": {"origin_choice": 2, "cell": {"a": 10.846}, "sites": [["Mg", "8a", 0.125, 0.125, 0.125], ["Mn", "16d", 0.5, 0.5, 0.5], ["Se", "32e", 0.2609, 0.2609, 0.2609]], "relaxed_in": "r²SCAN", "starting_structure": "a guess, made by putting other elements into another crystal's structure, and relaxing or resizing it with learned potentials"}, "values": {"magnetic_order": "ferromagnetic", "kind_of_order_is_decided_in_this_method": true, "net_moment_μB_per_formula_unit": 8.0, "magnetisation_T": 0.58, "site_moments_μB": {"Mn": 4.0, "Se": -0.1}, "spin_polarisation_at_fermi_level_percent": 100, "whole_band_gap_of_the_insulating_spin_eV": 1.77, "list_of_orders": [{"order": "parallel spins", "energy_meV_per_magnetic_atom": 0}, {"order": "spins opposed in 1/4 of the Mn–Mn pairs at 3.83 Å and half at 6.64 Å", "energy_meV_per_magnetic_atom": 74}, {"order": "spins opposed in 2/3 of the Mn–Mn pairs at 3.83 Å and 2/3 at 6.64 Å", "energy_meV_per_magnetic_atom": 76}, {"order": "spins opposed in 1/3 of the Mn–Mn pairs at 3.83 Å and 2/3 at 6.64 Å", "energy_meV_per_magnetic_atom": 94}]}, "ground_state": {"method": "r²SCAN", "program": "dft", "energy_above_hull_meV_per_atom": 54}, "notes_on_the_results": {"notes": ["By their coarse meshes of k-points, the list's energies can be several meV off.", "This is the lowest state found from five collinear starts. The list's distances and energies, per Mn, are from rougher runs with fewer k-points, on the structure relaxed from parallel spins. With the two compared states relaxed and with the full k-points, the best other state (spins opposed in 2/3 of the pairs at 3.83 Å and 2/3 at 6.64 Å) lies 42 meV per Mn higher. The list leaves out further states, from +127 up.", "The best other state, which lay at +76 meV per Mn in the rougher runs, has relaxed into a structure that differs from the ground state's by a strain of up to 6.1% and shifts of up to 0.08 Å. A start with parallel spins that is relaxed from there reaches no clearly lower form.", "The Mn ions lie on a symmetry axis and, by a rough count from the net moment, may have their d level partly filled, and no run started from a Jahn–Teller distortion that alternates from ion to ion. So r²SCAN could have missed a gap that needs such a distortion, or an order of the orbitals or charges.", "It is a half-metal, with its gap in the minority spin."]}}